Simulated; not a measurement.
{"film": "amorphous In–Ga–Zn oxide (In:Ga:Zn = 2:1:2)", "defect": "one Cl in place of an O", "series": "Cl atoms in place of O in amorphous In–Ga–Zn oxide (In:Ga:Zn = 2:1:2), from site to site", "method": "Plane-wave PAW DFT in our DFT code, at the one k-point (¼, ¼, ¼) and at the film's own fixed lattice. r²SCAN found the structures, with the middle of a smooth cutoff at 330 eV in the searches and then at 540 eV. HSE06, DD-PBE0 and HISS are single points at those structures, at 510 eV. DD-PBE0 has 1/ε∞ = 0.265 of exact exchange, by the film's calculated ε∞, and HISS is a double range-separated hybrid. An even number of electrons was relaxed without spin, and then tested for a lower magnetic state in r²SCAN, but not in the hybrids. \"HSE06, relaxed\" is no single point, but has each structure converged again in HSE06. At each charge DFT relaxed starting structures about the site. Where a first round of those gave a form of the wanted sort, with an even number of electrons, a learned potential proposed more. The lowest form of that sort was taken, which needn't be the lowest in the cell. Where hops were searched, it then settled, step by step, into any lower minimum that it reaches with its charge kept, either over less than 0.2 eV or, if that minimum is no hop away, by a way no higher than its lowest hop. The film wasn't annealed about it. At +1 it's the ion Cl⁻ at the chosen O's site, or within 2.5 Å of it. At −1, r²SCAN searched for a form that traps two further electrons on metals, of which one lies within 4.2 Å of that site or of the ion. Where there is none, or the level (+1/−1) lies over the conduction edge, it's a shallow donor as far as this search shows, and any such trap is at most metastable. Its starts had the ion at or beside its site, so that form and level are for an ion that has had no time to diffuse away. Parting into a neutral vacancy and a distant ion is often lower, and is estimated apart, where both were calculated. That adds the vacancy's formation energy to that of the added ion that is its cell's lowest in r²SCAN, with no interaction or barrier. Charge 0 wasn't searched, since all three traps of one electron that we tested gave it to the band in a larger cell. A hop moves the defect by over 1.5 Å, or changes which anions are bonded to each other. It keeps its charge all the way, and in r²SCAN has a barrier back of at least 0.15 eV. Ways on which the charge leaves for a band weren't aimed at, and don't count. A move of under 2.5 Å counts only if the ion both loses a metal and gains one. Changing places with an O was hardly searched. A hop may only cross the void that it's in, and leaving that can take several times as much, so the lowest doesn't show how mobile it is. Its hops were aimed at places between the film's atoms. Most leave its own site vacant, though an O may move in. Those by way of a second vacancy, which may be far lower, weren't searched. A hop's barrier is r²SCAN's highest saddle over the start, with no zero-point energy or correction for images. Where it has several, those within 0.1 eV of that one were tested too, and some lower ones, as where its prefactor is large. Its rate adds the waiting time over any of them that lengthens the wait by a quarter or more in some method. An untested one may still be the slowest. A rate is along that one way, and counts no time in any minimum but the start. A hop's end may fall further. A single hop may be undone, so these aren't the activation energies of diffusion. Climbing-image nudged elastic bands (NEBs) ran towards the likeliest neighbouring minima. A saddle was sought at each hump, and any that converged was relaxed down both sides, until saddles, or NEBs with no hump, joined the two ends, or a few rounds had run. The lowest hops found are given, with each sort of end in turn. Rates are from harmonic transition-state theory with quantum modes and no thermal expansion, times Skodje and Truhlar's tunnelling factor for a parabolic barrier. A prefactor is one saddle's rate divided by exp(−barrier/kT), so it includes the zero-point energy, which the barrier leaves out. Every method's rate has r²SCAN's prefactor, in which any other mode within 15 cm⁻¹ of zero counts as 15. The modes are the whole cell's, at the lower cutoff. Structures and charges are r²SCAN's. A way that was still unjoined after a few rounds of NEBs was dropped, unless those put it under every joined hop, in which case more were run. In, Ga and Zn count as bonded to O, F or N within 2.65, 2.35 and 2.5 Å, and to Cl within 0.35 more. Two anions are bonded within 2.1 Å, or 2.3 with Cl. A metal's count of O leaves out an added O₂. Its bond to O is broken or made if it passes that length by 0.15 Å on both sides.", "film's_making": "The film is modelled by 7 cubic, periodic and stoichiometric cells of 161 atoms, with no surface and no hydrogen of their own. A learned potential cooled each from a melt, at 10 K/ps from 1,900 to 700 K, at no pressure. 1 more of this film's cells was dropped for beginning to crystallise. r²SCAN relaxed the cells to zero pressure, though a cube keeps a shear stress of about 1 GPa, and aged them: it put a vacancy (neutral, and +2) or a proton at each O, or a hydride beside each metal atom, relaxed, undid that and relaxed again, and kept any form that was over 0.04 eV lower with no O–O or metal–metal bond. A wider search can still find lower ones. A sputtered or ALD film isn't made so, and its structure may differ.", "known_errors": "At 14 sites of seven such defects in two compositions, r²SCAN's search was repeated with about twice the starts and paths. Two, of F and Cl in an O's place, found lower starts and hadn't ended. Of the others' 14 lowest barriers, eight stayed within 0.05 eV, and six fell, by 3 to 23%, so a lower hop is often missed. Converged again in cells four times as large, in r²SCAN at the lower cutoff, 13 barriers moved by 0.06 eV (root mean square; 4% of their mean), and one of them by about 20%. Another, which moves 26 atoms, didn't converge there. At the same structures, 94 r²SCAN barriers, none of them O₂'s, differed in VASP by 0.05 eV (root mean square; 4% of their mean), and the oxide ion's by 9%. Against the RPA at the same structures, 131 barriers of F, Cl, N₂ and the oxide ion differed by 8% in r²SCAN, 4% in HSE06, 5% in DD-PBE0 and 14% in HISS (root mean squares, over their mean of 1.3 eV). These defects' prefactors weren't tested, and nor was the harmonic approximation.", "lab_check": "We know of no measured barrier or rate that is surely this defect's, so these values are unchecked.", "cell": {"atoms": "In28 Ga14 Zn28 O91", "side_Å": 12.62, "film's_density_g/cm³": 6.03}, "site": "cell 3, site 116 (In3Ga), an O that was chosen at random, apart from its cell's others", "charges": [{"charge": "+1", "start": {"it_is": "a chloride ion", "its_anions": [{"atom": "Cl", "its_metals_(and_how_many_O_each_has)": "In at 2.54 Å (5 O), In at 2.55 Å (5 O), In at 2.63 Å (4 O)", "Bader_charge_e": -0.62}]}, "search": "36 relaxations at neighbouring places, 19 NEBs and 14 saddles, some of which may be the same", "hops": [{"hop": "Cl moves to another place", "its_move_Å": 2.92, "its_metals": {"kept": "none", "lost": "In3", "gained": "InZn"}, "from_its_site_at_the_start_and_the_end_Å": [0.2, 3.0], "an_O_ends_within_1_Å_of_where_it_was": false, "saddles_on_the_way": 2, "film's_change": {"furthest_move": "Cl by 2.92 Å", "move_over_0.5_Å": "1 Cl, 6 O, 3 In and 2 Zn", "bonds_broken": "4 In–O and 2 Zn–O", "bonds_made": "5 In–O, 1 Ga–O and 1 Zn–O"}, "saddle": {"its_unstable_mode_moves_most": "Cl", "its_anions": [{"atom": "Cl", "its_metals_(and_how_many_O_each_has)": "In at 2.76 Å (5 O), Zn at 2.77 Å (4 O), In at 2.84 Å (5 O)", "Bader_charge_e": -0.69}], "atoms_within_3.5_Å_of_the_moving_Cl_xyz": "Cl 0.00 0.00 0.00; In -1.12 -2.19 -1.25; O -1.01 2.31 -1.13; Zn 0.87 -2.22 1.42; In 1.10 1.31 2.27; O 1.33 0.41 -2.49; O 0.97 -2.62 -0.54; O -0.92 0.33 2.69; O 2.09 -0.62 1.93; Ga 0.45 1.98 -2.13; Zn -1.93 0.89 -2.13; O -2.50 -1.80 0.24; Ga -1.75 1.79 1.89; Zn -2.11 -1.31 2.17; O -0.30 2.88 1.74", "imaginary_wavenumber_cm⁻¹": 52}, "end": {"it_is": "a chloride ion", "its_anions": [{"atom": "Cl", "its_metals_(and_how_many_O_each_has)": "In at 2.53 Å (5 O), Zn at 2.60 Å (4 O)", "Bader_charge_e": -0.67}]}, "end_over_the_start_eV": {"r²SCAN": 1.53, "HSE06": 1.62, "DD-PBE0": 1.63, "HISS": 1.84, "HSE06, relaxed": 1.6}, "barrier_eV": {"r²SCAN": 1.69, "HSE06": 1.77, "DD-PBE0": 1.78, "HISS": 1.93, "HSE06, relaxed": 1.76}, "barrier's_range_across_methods": {"eV": 0.25, "percent_of_their_mean": 14}, "repeats": [{"method": "r²SCAN in VASP 6.6.1, with its usual PAW potentials (In_d, Ga_d, Zn, O and Cl), at 600 eV and at the same k-point and structures. Where a filled level lies within 0.5 eV of the conduction edge, the lower of a singlet and a triplet is taken. A charged cell's PBEsol start warns of BRMIX, as it begins from neutral atoms.", "barrier_eV": 1.68}], "zero-point_change_eV": -0.03, "rates": {"100 °C": {"prefactor_THz": 12.0, "log10_of_the_rate_per_second": {"r²SCAN": -9.7, "HSE06": -10.8, "DD-PBE0": -11.0, "HISS": -13.0, "HSE06, relaxed": -10.7}, "range_in_decades": 3.3}, "250 °C": {"prefactor_THz": 12.0, "log10_of_the_rate_per_second": {"r²SCAN": -3.2, "HSE06": -4.0, "DD-PBE0": -4.1, "HISS": -5.5, "HSE06, relaxed": -3.9}, "range_in_decades": 2.4}, "400 °C": {"prefactor_THz": 12.0, "log10_of_the_rate_per_second": {"r²SCAN": 0.4, "HSE06": -0.2, "DD-PBE0": -0.3, "HISS": -1.4, "HSE06, relaxed": -0.1}, "range_in_decades": 1.8}}}], "barriers_of_the_other_hops_that_were_found,_in_r²SCAN_at_the_lower_cutoff_eV": [2.13, 2.9], "notes": ["While its hops were searched, it settled 0.13 eV under the first search's lowest form, in r²SCAN, and they start from there.", "r²SCAN's search also met a minimum 1.38 eV under the start, with the defect 3.5 Å away and 12 of the atoms moved by over 0.5 Å."]}], "note_on_the_runs": "A run of rough relaxations has up to four, with the time of all and the steps of the longest.", "run_times": ["rough r²SCAN relaxations of a search, in our DFT code, 10 runs (161 atoms): 367 to 1,857 s each on 4 vCPUs (AMD EPYC, Intel Xeon).", "rough r²SCAN bands, with their saddles and descents, in our DFT code, 19 runs (161 atoms): 281 to 2,838 s each on 4 vCPUs (AMD EPYC, Intel Xeon).", "r²SCAN saddle search and single point, in our DFT code (161 atoms): 193 s on 8 vCPUs (AMD EPYC).", "single points in HSE06, DD-PBE0, HISS, with the search for lower states, in our DFT code, 2 runs (161 atoms): 43 to 51 s each on one H100.", "HSE06 saddle search and single point, in our DFT code (161 atoms): 32 s on one H100.", "r²SCAN relaxation and single point, in our DFT code (161 atoms): 193 s on 8 vCPUs (AMD EPYC).", "HSE06 relaxation and single point, in our DFT code (161 atoms): 23 s on one H100.", "the whole cell's rough r²SCAN force constants, by finite differences, in our DFT code, 2 runs (161 atoms): 189 to 197 s each on one H100."]}